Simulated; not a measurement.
{"material": "F-43m BN(110) on F-43m BP(110)", "family": "junctions of semiconductors and insulators", "design": {"substrate": "BP", "film": "BN F-43m", "fit": 1}, "method": "One abrupt interface between two stoichiometric slabs in vacuum, at 0 K, with the film strained to the substrate. Indices are on the axes of each space group's standard setting. Each crystal was relaxed beforehand in r²SCAN+rVV10 in VASP. The learned potential PET-MAD ranked its faces and endings, and with D3 chose the arrangement, and but for magnetic metals and some other magnets set the film's thinning and inner displacements and each slab's far face, which DFT holds as they are. r²SCAN+rVV10 in our DFT code (PAW, 480 eV, dipole correction) relaxed up to 6 Å on each side of the interface, and the same atoms of each slab alone, for up to three pairs of endings. The values are those of the pair with the highest work of separation less the cost of its two cuts, which is the potential's less what the bare slabs gain in DFT. Band edges are those of the unstrained bulk crystals in HSE06, plus any spin–orbit shift from r²SCAN in VASP, lined up by the atoms' potentials in each slab's middle, and followed to the interface along any field there.", "check_against_measurements": {"summary": "The valence offsets were compared with published measurements on 103 pairs, whatever face was measured, and the conduction offsets on 40, many of them derived from measured gaps. They were 0.91 and 0.93 eV off (root mean square). Half of the valence offsets were within 0.38 eV, but 19 missed by over 1 eV, and the worst by 3.9 eV. Sorted afterwards, those with a face that is said to be made neutral by a partly filled plane, or with a warning of a field, did no better than predicting no change, and those with a gap of over 6 eV were about 1.2 eV off. The work and the dipole are unchecked. About a fifth of the library was added after this comparison: most of its magnets, ordered alloys and semimetals, every crystal of over 24 atoms, and those with Pr, Nd or a noble gas.", "properties": {"valence offset": {"bar": "missed, with a mean error in a change of 0.92 eV, against a bar of 0.35 and 1.76 for predicting no change", "least_change_taken_as_resolved": "0.95 eV"}, "conduction offset": {"bar": "missed, with a mean error in a change of 0.70 eV, against a bar of 0.35 and 1.42 for predicting no change", "least_change_taken_as_resolved": "0.95 eV"}}}, "known_limit": "Our DFT code often warns that a k-mesh, which is shifted off Γ, lacks the crystal's symmetry. For 107 bulk crystals with that warning, the HSE06 gaps were within 0.1 eV of VASP's. Its effect on the slabs is untested.", "warnings": ["Nothing tests how far the two crystals would react in time, or whether this interface could be grown. Other faces, endings or oxygen contents can give very different values."], "substrate": {"formula": "BP", "space_group": "F-43m", "lattice_lengths_A": [4.527, 4.527, 4.527], "face": "(110)", "cells_in_the_ending": 1, "outer_planes_before_relaxing": "BP, BP at 1.6 Å", "on_the_relaxed_bare_face": "each element's outermost atom lies at a depth of 0.0 Å for P and 0.5 Å for B", "hse06_gap_eV": 1.95, "r2scan_rvv10_gap_without_spin_orbit_coupling_eV": 1.38, "spin_orbit_coupling_included": false, "bare_ionisation_energy_eV": 6.09, "bare_electron_affinity_eV": 4.14}, "film": {"formula": "BN", "space_group": "F-43m", "lattice_lengths_A": [3.611, 3.611, 3.611], "face": "(110)", "cells_in_the_ending": 1, "outer_planes_before_relaxing": "BN, BN at 1.3 Å, BN at 2.6 Å", "on_the_relaxed_bare_face": "each element's outermost atom lies at a depth of 0.0 Å for N and 0.2 Å for B", "note": "The lattice lengths are the unstrained crystal's, and the bare levels the strained film's.", "hse06_gap_eV": 5.79, "r2scan_rvv10_gap_without_spin_orbit_coupling_eV": 4.96, "spin_orbit_coupling_included": false, "bare_ionisation_energy_eV": 8.04, "bare_electron_affinity_eV": 2.25}, "fit": "3 cells of BN(110) on 2 of BP(110), with [1-1-2] along [001], in 29.0 Å² and 122 atoms; the film is strained by +2.4% and +2.4% in the plane and −0.4% along its normal", "values": {"valence_offset_eV": -2.19, "conduction_offset_eV": 1.65, "work_of_separation_J_per_m2": 1.22, "shortest_distance_across_A": 1.56, "interface_dipole_eV": -0.24, "alignment": "straddling (type I), with the lower conduction edge in BP and the higher valence edge in BP"}, "standard_errors": {}, "definitions": {"valence_offset_eV": "The film's valence edge less the substrate's.", "conduction_offset_eV": "The film's conduction edge less the substrate's.", "work_of_separation_J_per_m2": "The energy to part the interface into two relaxed slabs, with the film still strained.", "shortest_distance_across_A": "The shortest distance between an atom of the substrate and one of the film.", "interface_dipole_eV": "How far joining raises the film's levels against the substrate's, from where a common vacuum level puts them."}, "search": ["the learned potential PET-MAD, with D3's dispersion, relaxed 32 placings, and has a work of separation of 1.18 J/m² for this one", "BP ends, before relaxing and in one cell of its face, in BP, BP at 1.6 Å", "BN ends, before relaxing and in one cell of its face, in BN, BN at 1.3 Å, BN at 2.6 Å"], "other_endings": [], "bonding": "shortest distance across 1.56 Å (N–B, the film's atom first); contacts within 1.17 times their covalent radii and 0.7 Å of both atoms' shortest: N–B 3.5 per nm² at 1.56 Å, B–B 3.5 per nm² at 1.85 Å, B–P 3.5 per nm² at 1.90 Å, N–P 3.5 per nm² at 1.93 Å", "structure": {"cell_A": [[0.0, 4.527, 0.0], [-6.402, 0.0, 0.0], [0.0, 0.0, 50.4]], "symbols": "B P B P B P B P B P B P B P B P B P B P B P B P B P B P B P B P B P B P B P B P B P B P B P B P B P B P B P B P B N B N B N B N B N B N B N B N B N B N B N B N B N B N B N B N B N B N B N B N B N B N B N B N B N B N B N B N B N B N B N B N B N", "substrate_atoms": 56, "positions_from_the_learned_potential_A": [[-1.6, 2.03, 8.09], [-3.2, 1.09, 7.62], [-3.2, 0.0, 9.33], [-1.6, 3.43, 9.36], [-1.6, 2.26, 10.97], [-3.2, 1.13, 10.95], [-3.2, 0.0, 12.56], [-1.6, 3.4, 12.56], [-1.6, 2.26, 14.16], [-3.2, 1.13, 14.16], [-3.2, 0.0, 15.76], [-1.6, 3.4, 15.76], [-1.6, 2.26, 17.36], [-3.2, 1.13, 17.36], [-3.2, 0.0, 18.96], [-1.6, 3.4, 18.96], [-1.6, 2.26, 20.56], [-3.2, 1.13, 20.56], [-3.2, 0.0, 22.16], [-1.6, 3.4, 22.16], [-1.61, 2.26, 23.76], [-3.21, 1.13, 23.77], [-3.22, 0.01, 25.39], [-1.61, 3.42, 25.35], [-1.6, 2.18, 26.86], [-3.2, 1.11, 27.05], [-3.12, 4.33, 28.64], [-1.46, 3.29, 28.38], [-4.8, 2.03, 8.09], [-6.4, 1.09, 7.62], [-6.4, 0.0, 9.33], [-4.8, 3.43, 9.36], [-4.8, 2.26, 10.97], [-6.4, 1.13, 10.95], [0.0, 0.0, 12.56], [-4.8, 3.4, 12.56], [-4.8, 2.26, 14.16], [0.0, 1.13, 14.16], [0.0, 0.0, 15.76], [-4.8, 3.4, 15.76], [-4.8, 2.26, 17.36], [0.0, 1.13, 17.36], [0.0, 0.0, 18.96], [-4.8, 3.4, 18.96], [-4.8, 2.26, 20.56], [0.0, 1.13, 20.56], [0.0, 0.0, 22.16], [-4.8, 3.4, 22.16], [-4.8, 2.26, 23.76], [-6.4, 1.13, 23.75], [-6.38, 4.52, 25.34], [-4.79, 3.38, 25.36], [-4.82, 2.29, 26.99], [-0.01, 1.17, 26.88], [-0.18, 0.18, 28.46], [-4.92, 3.62, 28.44], [-3.44, 1.44, 42.58], [-4.88, 1.66, 42.78], [-5.46, 0.84, 41.6], [-4.91, 3.88, 41.59], [-5.46, 3.1, 40.26], [-4.93, 1.6, 40.27], [-5.46, 0.84, 39.01], [-4.92, 3.86, 39.01], [-3.32, 1.6, 37.74], [-4.92, 1.6, 37.74], [-5.46, 0.84, 36.47], [-4.92, 3.86, 36.47], [-5.46, 3.11, 35.2], [-4.92, 1.6, 35.2], [-5.46, 0.84, 33.92], [-4.92, 3.86, 33.92], [-5.45, 3.1, 32.66], [-4.92, 1.59, 32.69], [-5.45, 0.82, 31.41], [-4.92, 3.85, 31.38], [-5.47, 2.95, 30.13], [-4.87, 1.57, 30.24], [-5.57, 2.95, 42.58], [-0.61, 3.17, 42.78], [-1.19, 2.35, 41.6], [-0.64, 0.87, 41.59], [-1.19, 0.08, 40.26], [-0.66, 3.1, 40.27], [-1.19, 2.35, 39.01], [-0.66, 0.84, 39.01], [-5.46, 3.11, 37.74], [-0.66, 3.11, 37.74], [-1.19, 2.35, 36.47], [-0.66, 0.84, 36.47], [-1.19, 0.09, 35.2], [-0.66, 3.11, 35.2], [-1.19, 2.35, 33.92], [-0.66, 0.84, 33.92], [-1.18, 0.09, 32.65], [-0.66, 3.11, 32.64], [-1.2, 2.34, 31.37], [-0.62, 0.86, 31.39], [-1.05, 0.15, 30.11], [-0.72, 3.09, 30.12], [-1.3, 4.46, 42.58], [-2.75, 0.15, 42.78], [-3.33, 3.86, 41.6], [-2.78, 2.37, 41.59], [-3.33, 1.59, 40.26], [-2.79, 0.09, 40.27], [-3.32, 3.86, 39.01], [-2.79, 2.35, 39.01], [-1.19, 0.09, 37.74], [-2.79, 0.09, 37.74], [-3.32, 3.86, 36.47], [-2.79, 2.35, 36.47], [-3.32, 1.6, 35.2], [-2.79, 0.09, 35.2], [-3.32, 3.86, 33.92], [-2.79, 2.35, 33.92], [-3.34, 1.6, 32.7], [-2.79, 0.1, 32.64], [-3.34, 3.87, 31.38], [-2.78, 2.4, 31.37], [-3.46, 1.49, 30.42], [-2.73, 0.25, 30.09]], "relaxed_positions_A": [[-1.6, 2.03, 8.09], [-3.2, 1.09, 7.62], [-3.2, 0.0, 9.33], [-1.6, 3.43, 9.36], [-1.6, 2.26, 10.97], [-3.2, 1.13, 10.95], [-3.2, 0.0, 12.56], [-1.6, 3.4, 12.56], [-1.6, 2.26, 14.16], [-3.2, 1.13, 14.16], [-3.2, 0.0, 15.76], [-1.6, 3.4, 15.76], [-1.6, 2.26, 17.36], [-3.2, 1.13, 17.36], [-3.2, 0.0, 18.96], [-1.6, 3.4, 18.96], [-1.6, 2.26, 20.56], [-3.2, 1.13, 20.56], [-3.2, 0.0, 22.16], [-1.6, 3.4, 22.16], [-1.61, 2.26, 23.77], [-3.21, 1.13, 23.78], [-3.22, 0.01, 25.4], [-1.62, 3.42, 25.36], [-1.6, 2.19, 26.88], [-3.2, 1.11, 27.06], [-3.12, 4.32, 28.68], [-1.46, 3.31, 28.39], [-4.8, 2.03, 8.09], [-6.4, 1.09, 7.62], [-6.4, 0.0, 9.33], [-4.8, 3.43, 9.36], [-4.8, 2.26, 10.97], [-6.4, 1.13, 10.95], [0.0, 0.0, 12.56], [-4.8, 3.4, 12.56], [-4.8, 2.26, 14.16], [0.0, 1.13, 14.16], [0.0, 0.0, 15.76], [-4.8, 3.4, 15.76], [-4.8, 2.26, 17.36], [0.0, 1.13, 17.36], [0.0, 0.0, 18.96], [-4.8, 3.4, 18.96], [-4.8, 2.26, 20.56], [0.0, 1.13, 20.56], [0.0, 0.0, 22.16], [-4.8, 3.4, 22.16], [-4.8, 2.26, 23.76], [-6.4, 1.13, 23.76], [-6.38, 4.51, 25.36], [-4.79, 3.38, 25.37], [-4.82, 2.3, 27.01], [-0.0, 1.17, 26.9], [-0.19, 0.19, 28.48], [-4.93, 3.63, 28.46], [-3.42, 1.45, 42.61], [-4.86, 1.67, 42.81], [-5.44, 0.85, 41.63], [-4.89, 3.89, 41.61], [-5.44, 3.11, 40.29], [-4.9, 1.6, 40.3], [-5.44, 0.85, 39.04], [-4.9, 3.87, 39.04], [-3.3, 1.61, 37.77], [-4.9, 1.61, 37.77], [-5.44, 0.85, 36.5], [-4.9, 3.87, 36.5], [-5.44, 3.12, 35.23], [-4.9, 1.61, 35.23], [-5.44, 0.85, 33.95], [-4.9, 3.87, 33.95], [-5.43, 3.11, 32.68], [-4.91, 1.6, 32.71], [-5.43, 0.82, 31.41], [-4.91, 3.85, 31.4], [-5.46, 2.95, 30.16], [-4.85, 1.58, 30.25], [-5.55, 2.96, 42.61], [-0.59, 3.18, 42.81], [-1.17, 2.36, 41.63], [-0.62, 0.87, 41.61], [-1.17, 0.09, 40.29], [-0.64, 3.11, 40.3], [-1.17, 2.36, 39.04], [-0.63, 0.85, 39.04], [-5.44, 3.12, 37.77], [-0.63, 3.12, 37.77], [-1.17, 2.36, 36.5], [-0.63, 0.85, 36.5], [-1.17, 0.1, 35.23], [-0.63, 3.12, 35.23], [-1.17, 2.36, 33.95], [-0.63, 0.85, 33.95], [-1.16, 0.1, 32.67], [-0.64, 3.11, 32.67], [-1.19, 2.34, 31.39], [-0.61, 0.86, 31.41], [-1.04, 0.15, 30.12], [-0.7, 3.08, 30.15], [-1.28, 4.47, 42.61], [-2.72, 0.16, 42.81], [-3.31, 3.87, 41.63], [-2.75, 2.38, 41.61], [-3.3, 1.6, 40.29], [-2.77, 0.1, 40.3], [-3.3, 3.87, 39.04], [-2.77, 2.36, 39.04], [-1.17, 0.1, 37.77], [-2.77, 0.1, 37.77], [-3.3, 3.87, 36.5], [-2.77, 2.36, 36.5], [-3.3, 1.61, 35.23], [-2.77, 0.1, 35.23], [-3.3, 3.87, 33.95], [-2.77, 2.36, 33.95], [-3.33, 1.6, 32.72], [-2.77, 0.1, 32.67], [-3.32, 3.88, 31.39], [-2.77, 2.4, 31.4], [-3.44, 1.5, 30.43], [-2.72, 0.24, 30.12]], "largest_force_eV_per_A": 0.217}, "run_times": ["structure search with the learned potential PET-MAD and D3 (122 atoms): 342 s on 16 vCPUs (AMD EPYC).", "r²SCAN+rVV10 potentials and edges of a bulk crystal in our DFT code, 2 runs (2 atoms): 5 to 6 s each on 16 vCPUs (AMD EPYC, Intel Xeon).", "HSE06 band edges of a bulk crystal in our DFT code, 2 runs (2 atoms): 6 to 7 s each on 16 vCPUs (AMD EPYC, Intel Xeon).", "r²SCAN+rVV10 relaxation of a slab in our DFT code, 3 runs (56 to 122 atoms): 30 to 248 s each on 16 vCPUs (AMD EPYC).", "r²SCAN+rVV10 single point of a slab in our DFT code, 3 runs (56 to 122 atoms): 44 to 158 s each on 16 vCPUs (AMD EPYC, Intel Xeon)."]}